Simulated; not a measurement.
{"formula": "Ba5Pt2O9(O2)", "space_group": "C2/c", "property": "band gap", "method": {"name": "HSE06, without phonons or spin–orbit coupling", "program": "dft", "known_error": "We have no test on such magnets, and in our tests on 44 magnetic insulators of 3d metals HSE06 missed the measured gap by 0.7 eV on average."}, "notes": ["Whether the gap is direct is judged in the zone of the magnetic cell, which is twice as large as the crystal's primitive cell and folds its bands.", "Spin–orbit coupling, which is left out, may change this gap.", "The remaining notes are on the crystal's structure and ground state.", "r²SCAN can choose the wrong magnetic order, or give one to a crystal that really has none."], "caution": "Some of these results are doubtful; see the notes after them.", "values": {"band_gap_eV": 1.07, "gap_type": "indirect, but nearly direct", "least_direct_gap_eV": 1.09, "band_gap_with_spin_orbit_eV": null, "sizes_of_the_largest_moments_within_atomic_spheres_μB": {"Pt": 0.32, "O": 0.21}}, "structure": {"cell": {"a": 5.983, "b": 10.27, "c": 18.294, "beta": 90.39}, "sites": [["Ba", "4e", 0, 0.1676, 0.25], ["Ba", "8f", 0.0026, 0.5019, 0.1367], ["Ba", "8f", 0.0022, 0.1668, 0.4845], ["Pt", "8f", 0.0051, 0.1652, 0.6743], ["O", "4e", 0, 0.6867, 0.25], ["O", "8f", 0.0033, 0.0059, 0.6193], ["O", "8f", 0.1068, 0.4645, 0.4994], ["O", "8f", 0.223, 0.0942, 0.7527], ["O", "8f", 0.2241, 0.2431, 0.891], ["O", "8f", 0.2401, 0.2472, 0.6198]], "relaxed_in": "r²SCAN", "starting_structure": "a guess, made by putting other elements into another crystal's structure, and relaxing or resizing it with learned potentials"}, "ground_state": {"method": "r²SCAN", "program": "dft", "energy_above_hull_meV_per_atom": 3, "band_gap_eV": 0.08, "band_gap_with_spin_orbit_eV": 0.07, "magnetic_order": "antiferromagnetic", "kind_of_order_is_decided_in_this_method": false}, "notes_on_the_results": {"notes": ["HSE06 can hold up moments and open a false gap in a compound of a 4d or 5d metal that is really a metal, as many ruthenates and molybdates are.", "HSE06 with spin–orbit coupling isn't set up here for magnets. The change that the coupling makes in r²SCAN would leave a gap of 1.06 eV, but what it does to this partly filled shell there needn't hold in HSE06.", "The remaining notes are on the crystal's structure and ground state.", "The magnetic order is undecided, since the lowest states are too close to rank with confidence.", "The ground state's band edges weren't searched for again with spin–orbit coupling, so its gap with that may be too wide.", "The moments vanish in a run with spin–orbit coupling, so the magnetic order that is given may exist only without it."]}, "run_times": {"this_property": ["HSE06 single point with band energies, 2 runs (72 atoms, 6 k-points, spin-polarised): 2.0 min (bands at 3 k-points) and 3.6 min (bands at 7 k-points) on 32 vCPUs (AMD EPYC)."]}}